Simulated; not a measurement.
{"formula": "Gd2H4Te", "space_group": "R-3m", "property": "effective masses", "method": {"name": "r²SCAN without spin–orbit coupling or phonons, as the bare bands' conductivity masses, averaged over each edge's carriers at 300 K", "program": "The DFT code and BoltzTraP2 26.3.1", "known_error": "We have no test on magnets, whose masses depend strongly on the functional."}, "notes": ["A carrier's mass is the harmonic mean over directions.", "The distance to the next band is the least at one k-point, among the states within 0.1 eV of the edge.", "The masses are averaged over magnetic domains.", "Spin–orbit coupling on its heavy atoms can change the masses markedly.", "The moments are held in their order, which a real crystal may have lost at 300 K. Another order, even of nearly the same energy, can halve or double a heavy mass.", "The remaining notes are on the crystal's structure and ground state.", "The gap in r²SCAN is typically 20 to 30% too narrow, by our tests.", "r²SCAN can choose the wrong magnetic order, or give one to a crystal that really has none."], "values": {"electron_mass_mₑ": 1.9, "electron_masses_by_direction_mₑ": {"in the ab plane": 1.4, "along c": 5.6}, "electron_density_of_states_mass_mₑ": 3.1, "effective_density_of_conduction_states_at_300_K_per_cm3": 1.4e+20, "distance_to_the_next_conduction_band_of_its_spin_eV": 0.14, "hole_mass_mₑ": 0.54, "hole_masses_by_direction_mₑ": {"in the ab plane": 0.45, "along c": 0.94}, "hole_density_of_states_mass_mₑ": 1.6, "effective_density_of_valence_states_at_300_K_per_cm3": 5.1e+19, "distance_to_the_next_valence_band_of_its_spin_eV": 0.16}, "structure": {"cell": {"a": 3.891, "c": 22.883}, "sites": [["Gd", "6c", 0, 0, 0.2369], ["H", "6c", 0, 0, 0.1379], ["H", "6c", 0, 0, 0.4358], ["Te", "3a", 0, 0, 0]], "relaxed_in": "r²SCAN", "starting_structure": "a guess, made by putting other elements into a structure that a learned potential had relaxed, and scaling its cell"}, "ground_state": {"method": "r²SCAN", "program": "dft", "energy_above_hull_meV_per_atom": 15, "magnetic_order": "antiferromagnetic"}, "notes_on_the_results": {"notes": ["The magnetic cell is twice as large as the crystal's primitive cell. That folds the bands, so the next band can be the same one, brought from another wavevector."]}, "run_times": {"this_property": ["r²SCAN single point with band energies, 5 runs (14 atoms, 200 k-points, spin-polarised): from 24 s (bands at 80 k-points) to 48 s (bands at 292 k-points) on 16 vCPUs (Intel Xeon), summing to 3.0 min.", "BoltzTraP2, band interpolation and Boltzmann transport (14 atoms, 14 bands, 585 irreducible k-points): 9 s on 4 vCPUs (AMD EPYC).", "Together these used 49 vCPU-minutes."]}}